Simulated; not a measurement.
{"formula": "MoRh2Pt6", "space_group": "P4_2/mnm", "property": "Bader charges", "method": {"name": "r²SCAN, with Bader's analysis of the density", "program": "our DFT code", "known_error": "In our tests on over 100 crystals, our DFT code's and VASP's mean charges of an element differed by 0.01 e in the median, and by about 0.3 e at most, in perchlorates, where our DFT code's match a calculation with all the electrons."}, "notes": ["Sites are numbered by element in the order of the structure's list, and are given only where an element's atoms differ by 0.05 e or more.", "A Bader charge is not an oxidation state: in a salt it's usually smaller, and in an alloy it also counts how the atoms share the space.", "Our own script averages the atoms' charges, and gives any maximum of the density on a bond between two like atoms of a non-metal or metalloid to those atoms.", "Electrons between the atoms, as in an electride, count as an atom's unless the density has a maximum there.", "The values leave out spin–orbit coupling."], "values": {"mean_charges_e": {"Mo": 1.31, "Rh": 0.08, "Pt": -0.24}, "charges_of_unlike_sites_e": {"Pt1": -0.28, "Pt2": -0.23}, "mean_basin_volumes_Å3": {"Mo": 11.7, "Rh": 13.6, "Pt": 15.8}}, "structure": {"cell": {"a": 8.311, "c": 3.88}, "sites": [["Mo", "2a", 0, 0, 0], ["Rh", "4f", 0.3407, 0.3407, 0], ["Pt", "4g", 0.3383, 0.6617, 0], ["Pt", "8i", -0.0002, 0.328, 0]], "relaxed_in": "r²SCAN", "starting_structure": "a guess, made by putting other elements into another crystal's structure, and relaxing or resizing it with learned potentials"}, "ground_state": {"method": "r²SCAN", "program": "our DFT code", "energy_above_hull_meV_per_atom": 0, "magnetic_order": "none"}, "run_times": {"this_property": ["Our DFT code, r²SCAN single point with Bader charges (18 atoms, 350 k-points): 22 s on 16 vCPUs (Intel Xeon)."]}}